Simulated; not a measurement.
{"material": "amorphous Sb₂₀Ge₁₇Te₅₄.₈S₈.₂", "family": "chalcogenide glasses", "design": {"Ge": 17, "As": 0, "Sb": 20, "Si": 0, "Ga": 0, "chalcogens": {"Te": 87, "S": 13}}, "nominal_atomic_percent": {"Sb": 20, "Ge": 17, "Te": 54.81, "S": 8.19}, "method": "One small cell of this glass, which a learned potential quenched from the melt. r²SCAN-D3 in the DFT code relaxed the atoms without spin, in a cell whose volume the potential had set, and HSE06 was run on the result. A gap lies between a cell's highest filled and lowest empty levels at Γ. The gap without tail states leaves about four orbitals per hundred atoms out of each band. The formation energy is from the elements' crystals, with no correction. The quench is many orders of magnitude faster than any real melt's, and the glass has no hydrogen or pores, so a deposited film may be denser or lighter. This composition may crystallise or unmix when it is really melted. In tests r²SCAN-D3 lowered the potential's resting cells by 20 to 75 meV/atom, so the potential's structures are approximate.", "check_against_measurements": "None of these values has been checked against measurements.", "atoms_in_the_cell": {"Ge": 13, "S": 7, "Sb": 16, "Te": 44}, "shows_crystalline_order": false, "formation_energy_ev_per_atom": -0.014, "r2scan_gap_ev": 0.719, "r2scan_gap_without_tail_states_ev": 1.068, "hse06_gap_ev": 1.015, "hse06_gap_without_tail_states_ev": 1.377, "relaxation": {"converged": true, "steps": 22, "energy_change_ev": -3.583, "largest_force_left_ev_per_angstrom": 0.052}, "structure_from_the_learned_potential": {"cubic_cell_side_angstrom": 13.862, "positions_angstrom": {"Ge": [[9.784, 13.192, 3.365], [11.045, 6.952, 8.803], [5.816, 1.293, 12.017], [12.182, 4.113, 12.833], [7.334, 1.302, 10.006], [9.255, 9.658, 0.266], [2.197, 3.265, 5.779], [4.629, 4.446, 9.238], [8.229, 3.665, 9.58], [6.34, 7.259, 0.929], [5.438, 1.785, 1.335], [4.012, 2.022, 9.17], [9.442, 5.958, 6.871]], "S": [[3.685, 1.247, 11.247], [10.712, 5.614, 10.645], [5.855, 3.135, 13.351], [6.474, 4.946, 10.422], [4.618, 9.492, 6.619], [10.689, 8.642, 12.72], [9.401, 8.465, 9.465]], "Sb": [[12.497, 13.306, 6.055], [12.584, 7.515, 1.205], [2.204, 13.719, 3.413], [6.13, 8.068, 7.959], [12.974, 0.26, 1.082], [4.313, 11.289, 8.301], [10.282, 1.435, 1.24], [8.522, 12.256, 7.172], [1.119, 3.749, 2.033], [11.565, 0.759, 10.936], [9.022, 7.193, 11.557], [0.086, 3.635, 9.395], [2.04, 6.943, 7.998], [3.005, 7.288, 3.387], [7.804, 5.008, 3.611], [11.595, 10.686, 9.801]], "Te": [[3.676, 4.506, 3.143], [0.247, 6.039, 13.147], [12.136, 12.061, 13.189], [7.689, 3.972, 6.995], [12.768, 8.647, 5.121], [9.745, 0.647, 5.748], [7.636, 2.246, 3.074], [11.52, 2.354, 8.578], [1.636, 12.257, 6.264], [6.798, 10.486, 9.441], [11.104, 10.842, 6.931], [9.412, 12.279, 13.801], [12.319, 12.202, 3.399], [11.588, 3.946, 1.612], [4.427, 5.888, 13.684], [13.796, 6.286, 3.53], [6.761, 9.369, 13.343], [6.184, 13.38, 0.024], [9.069, 13.138, 9.889], [2.63, 1.317, 0.901], [13.238, 8.401, 9.519], [0.019, 2.026, 12.359], [2.732, 8.097, 0.644], [9.977, 8.989, 2.681], [5.787, 8.154, 3.333], [1.643, 1.61, 8.022], [8.153, 8.099, 6.01], [2.932, 9.744, 10.268], [4.09, 1.404, 4.813], [13.782, 12.595, 9.526], [8.173, 11.056, 3.739], [8.425, 5.705, 0.918], [2.603, 5.534, 10.49], [5.898, 12.746, 4.518], [1.445, 11.646, 11.631], [4.351, 5.502, 6.807], [1.451, 9.496, 5.673], [0.418, 9.777, 1.311], [9.617, 2.371, 12.423], [0.019, 5.231, 6.976], [5.855, 0.675, 7.905], [0.124, 2.193, 4.241], [4.093, 11.569, 2.826], [10.464, 5.101, 4.606]]}}, "structure_relaxed_by_dft": {"cubic_cell_side_angstrom": 13.862, "positions_angstrom": {"Ge": [[9.027, 13.549, 2.811], [10.677, 7.294, 8.832], [5.92, 0.688, 11.598], [12.167, 4.497, 12.901], [7.466, 1.297, 9.664], [9.059, 9.944, 0.034], [2.013, 3.416, 5.921], [4.899, 4.519, 9.445], [8.587, 3.683, 9.846], [6.532, 6.704, 0.673], [5.462, 0.958, 0.839], [4.112, 2.12, 9.136], [9.399, 6.596, 6.791]], "S": [[3.786, 0.737, 10.853], [10.766, 5.65, 10.339], [6.086, 2.379, 13.097], [6.725, 4.879, 10.68], [4.249, 9.22, 7.51], [10.766, 8.933, 12.76], [9.047, 8.585, 9.8]], "Sb": [[12.387, 13.568, 5.779], [12.955, 7.851, 1.118], [1.975, 12.989, 3.299], [6.271, 8.378, 8.774], [12.725, 0.383, 1.316], [3.666, 11.038, 9.093], [10.311, 1.995, 1.399], [8.53, 12.304, 6.618], [1.59, 3.36, 1.892], [11.848, 0.851, 10.959], [9.27, 7.156, 11.824], [0.1, 3.93, 9.468], [2.557, 6.763, 7.382], [3.178, 7.278, 3.539], [8.02, 5.012, 3.533], [11.885, 10.886, 9.73]], "Te": [[3.74, 4.49, 3.38], [0.425, 6.243, 13.142], [11.806, 12.286, 13.374], [8.222, 4.311, 7.133], [12.792, 8.658, 5.001], [9.383, 0.805, 5.424], [6.784, 1.338, 2.967], [11.777, 2.438, 8.534], [1.284, 12.365, 6.098], [6.412, 11.105, 9.697], [11.237, 11.115, 6.809], [8.921, 12.55, 13.361], [12.015, 12.311, 3.291], [12.034, 4.204, 1.723], [4.341, 5.638, 13.616], [0.226, 6.642, 3.49], [6.787, 8.86, 13.028], [5.676, 12.54, 13.348], [9.255, 13.263, 9.367], [2.83, 0.996, 0.794], [13.005, 8.378, 9.241], [0.042, 2.43, 12.27], [3.189, 8.023, 0.727], [9.656, 9.398, 2.477], [6.393, 7.387, 3.217], [1.647, 1.831, 8.258], [7.819, 8.642, 6.415], [2.662, 9.323, 11.154], [3.631, 0.822, 4.85], [0.273, 12.487, 9.697], [7.814, 11.181, 3.509], [8.739, 5.298, 0.809], [3.012, 6.168, 10.2], [5.038, 12.358, 5.591], [0.805, 11.128, 12.327], [5.091, 5.323, 6.957], [1.244, 9.579, 6.205], [0.868, 10.068, 1.326], [9.719, 2.181, 12.476], [0.126, 5.214, 6.814], [5.91, 1.089, 7.521], [0.341, 2.064, 4.16], [4.12, 11.084, 3.208], [10.479, 6.137, 4.481]]}}, "run_times": ["a learned potential's quench at 0.5 K/ps in LAMMPS, 4 melts to a run, 4 runs (399 to 401 atoms): 6,545 to 6,829 s each on 4 vCPUs (AMD EPYC).", "a learned potential's quench of 6 small cells in LAMMPS (81 atoms): 226 s on 4 vCPUs (AMD EPYC).", "r²SCAN-D3 relaxation, 6 runs (78 to 82 atoms): 182 to 348 s each on 16 vCPUs (AMD EPYC, Intel Xeon).", "r²SCAN-D3 single point, 6 runs (78 to 82 atoms): 12 to 17 s each on 16 vCPUs (AMD EPYC, Intel Xeon).", "HSE06 single point, 6 runs (78 to 82 atoms): 29 to 53 s each on 16 vCPUs (AMD EPYC)."]}